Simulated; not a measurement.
{"formula": "Sr6Al7O16F", "space_group": "I-42d", "property": "band gap", "method": {"name": "HSE06, without phonons or spin–orbit coupling, but for the values that name the coupling", "program": "dft", "known_error": "In our tests on crystals other than halides to which it gave 4 to 6 eV, HSE06 missed 14 measured band gaps by 0.4 eV on average, nearly always too narrow, and 28 edges of absorption by as much, either way."}, "structure": {"cell": {"a": 12.376, "c": 12.187}, "sites": [["Sr", "8c", 0, 0, 0.2993], ["Sr", "8d", 0.1057, 0.25, 0.125], ["Sr", "8d", 0.6403, 0.25, 0.125], ["Al", "4a", 0, 0, 0], ["Al", "8d", 0.3731, 0.25, 0.125], ["Al", "16e", 0.0163, 0.7301, 0.392], ["O", "16e", 0.0378, 0.2021, 0.7262], ["O", "16e", 0.048, 0.6021, 0.3373], ["O", "16e", 0.0669, 0.1907, 0.3119], ["O", "16e", 0.1474, 0.7153, 0.8309], ["F", "4b", 0, 0, 0.5]], "relaxed_in": "r²SCAN", "starting_structure": "a guess, made by putting other elements into another crystal's structure, and relaxing or resizing it with learned potentials"}, "values": {"band_gap_eV": 5.26, "gap_type": "direct", "valence_top_at": "Γ", "conduction_bottom_at": "Γ", "least_direct_gap_eV": 5.26, "band_gap_with_spin_orbit_eV": 5.26}, "ground_state": {"method": "r²SCAN", "program": "dft", "energy_above_hull_meV_per_atom": 1, "band_gap_eV": 4.17, "magnetic_order": "none"}, "notes_on_the_results": {"notes": ["Spin–orbit coupling doesn't change the gap in r²SCAN on this structure, and so is taken not to change HSE06's."]}, "run_times": {"this_property": ["HSE06 single point with band energies (60 atoms, 2×2×2 k-mesh, bands at 1 k-point): 35 s on 32 vCPUs (AMD EPYC).", "r²SCAN+SOC single point with band energies (60 atoms, 16 k-points, with a search for the band edges over many further k-points): 4.5 min on 16 vCPUs (AMD EPYC).", "Together these used 90 vCPU-minutes.", "Of these, the runs added for a study of the band edges with spin–orbit coupling (methods run: r²SCAN+SOC) used 72 vCPU-minutes.", "A calculation may also rest on runs that weren't added for it."]}}